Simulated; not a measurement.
{"reaction": "Pt(acac)2 + Si2H6 → Pt(SiH3)2(acac)2", "what": "Oxidative addition in the gas: the metal inserts into the Si–SiH3 bond of Si2H6.", "abbreviations": {"acac": "acetylacetonate, C5H7O2"}, "about": "One reaction of two uncharged molecules in the gas. The first is a precursor for atomic layer or chemical vapour deposition, a fragment of one or the product of its earlier exchanges, and the other a co-reactant, etchant, by-product or radical that it may meet. Such reactions run where doses overlap, and are only analogues of those on a surface. The reaction was listed by rule, so the same pair may react faster in another way, and its molecules may never have been made. Each is taken as a monomer, though some, such as BH3 and many of Al's, dimerise. Formulas show which atoms are joined, and no multiple bonds.", "method": {"program": "PySCF 2.15.1, in Gaussian basis sets with density fitting. Elements beyond Kr have scalar-relativistic core potentials, and lighter ones no relativity.", "search": "The learned potential OrbMol-v2 searched each molecule's shapes, conformers and spins. It sought the path from random guesses with the bonds half made, and by drawing the free molecules together, and followed each saddle down on both sides. Isomers of one complex are taken to interconvert freely.", "structures": "The lowest few forms of each molecule and the lowest path's saddles were relaxed in ωB97X-D3(BJ), in def2-TZVP with def2-SVP on C and H. So were that path's intermediates, and the reactants' complex and the deepest one where the potential binds them by over 34 kJ/mol, in one whole spin. That functional also gave the harmonic vibrations (by finite differences), the dipoles, the Mayer bond orders and the Hirshfeld charges, whose free atoms are spherical, spin-restricted Hartree–Fock ones.", "energies": "Single points on those structures in def2-TZVPD, with no counterpoise correction. ωB97M-V is the main method, and each molecule has the spin that is lowest in it. Open shells are unrestricted, and so is a singlet saddle, pair's complex or molecule with a partly filled d shell, where ωB97X-D3(BJ) finds that lower. Those states were tested for stability only in that functional, from which the others start. The d⁰ molecules of Cr, Ru and Os were tested too, unless a doubt says otherwise, but are taken as open shells only where all four functionals prefer that by 8 kJ/mol or more, since exact exchange favours it. Other singlet molecules are restricted and untested. r²SCAN has no exact exchange, and usually puts barriers too low. Spin–orbit coupling is left out, but for the levels of free O, OH and halogen atoms, which are from separate first-order PBE0 runs in our DFT code.", "thermal_terms": "Ideal gases at 1 bar, of rigid rotors with unscaled harmonic vibrations, each in one conformer. The entropy of modes under about 100 cm⁻¹ is damped by Grimme's formula. All the methods share these terms.", "rates": "Transition-state theory from the free reactants over each saddle, with Eckart's tunnelling. That is in series with their meeting, as hard spheres 5 Å across, and with the products' parting, by detailed balance with such a meeting (or for a single product, with its falling apart at kT/h). They're forward rates, in the limit of high pressure, with any complex in a steady state. An error of 10 kJ/mol changes one eightfold at 300 °C. The shared entropies' error can be tenfold too, and isn't in the spread."}, "known_errors": ["Against measurements on small molecules, ωB97M-V missed three of our five marks. Its reaction enthalpies are off by 7 kJ/mol on average (8%) in 27 cases with no transition metal, which passed, and by 20 (24%) in 14 with one, which missed. Its 16 rates of abstraction are off threefold on average, which passed. Its 12 other rates are off twentyfold, and their changes between like cases by 106%, which missed. The worst are its only two of transition metals: Ti(NMe2)4 with NH3 is ten million times too slow, for no known reason, and Fe(CO)4 with H2, which changes spin, 20,000 times too fast. Its 20 activation energies are off by 7 kJ/mol (42%), which missed. In that order CCSD(T), which lacks that Ti case, is off by 6%, 16%, elevenfold, eightfold and 21%. Four more cases have no calculated rate. Nearly all the rates are of silanes and germanes, and none is of Mo, W, Ru, Rh or Ir, nor of an exchange between centres, a silylation, an addition to an oxo or a transfer of O.", "In 47 random cases with a rate, most of them small, a separate search from other random starts gave one over ten times higher in 1 (2%), by 300,000 times, and over ten times lower in 2.", "DFT refines only the potential's lowest saddle for a stage, unless that fails. "], "molecules": {"Pt(acac)2": {"spin": "singlet", "charges_e": ["Pt +0.34"], "dipole_D": 0.0, "symmetry_number": 4}, "Si2H6": {"spin": "singlet", "reacting_bonds": ["Si–Si 2.33 Å, order 0.95"], "charges_e": ["Si +0.20"], "dipole_D": 0.0, "symmetry_number": 6}, "Pt(SiH3)2(acac)2": {"spin": "singlet", "reacting_bonds": ["Pt–Si 2.30 Å, order 0.95"], "charges_e": ["Pt +0.43"], "dipole_D": 3.32, "symmetry_number": 2}}, "the_parted_bond_in_the_product": "Si–Si 3.08 Å, order 0.15", "reaction_enthalpy_at_298_K_kJ_mol": {"ωB97M-V": -89.8, "PW6B95-D3(BJ)": -77.1, "PBE0-D3(BJ)": -85.5, "r²SCAN-D4": -102.7, "range": "25.6 kJ/mol, 29% of their mean size", "signs": "agree"}, "of_which_zero_point_kJ_mol": 4.5, "reaction_entropy_at_298_K_J_mol_K": -150.3, "ωB97M-V_reaction_free_energy_at_1_bar_kJ_mol": {"100 °C": -32.9, "200 °C": -16.9, "300 °C": -0.9, "400 °C": 15.0}, "paths": [{"whole_spin": "singlet", "tries": 208, "path": "The lowest found. A lower one may exist.", "stages": [{"saddle_between": "the reactants' complex and the product, by descents in DFT", "imaginary_mode_cm-1": "298i", "enthalpy_over_the_free_reactants_at_298_K_kJ_mol": {"ωB97M-V": 102.5, "PW6B95-D3(BJ)": 101.6, "PBE0-D3(BJ)": 100.6, "r²SCAN-D4": 91.2, "range": "11.3 kJ/mol, 11% of their mean size", "signs": "agree"}, "of_which_zero_point_kJ_mol": 2.1, "entropy_at_298_K_J_mol_K": -159.8, "parting": ["Si–Si 2.46 Å, order 0.90"], "forming": ["Pt–Si 2.63 Å, order 0.28", "Pt–Si 2.63 Å, order 0.27"], "charge_on_the_first_reactants_atoms_e": 0.19, "structure_Å": "Pt 0.00 0.00 0.00; C 1.46 -0.07 3.99; H 1.81 -0.87 4.65; H 2.24 0.70 3.90; H 0.58 0.42 4.44; C 1.10 -0.57 2.61; O 0.65 0.35 1.85; C 1.29 -1.92 2.30; H 1.69 -2.54 3.10; C 1.04 -2.56 1.07; C 1.37 -4.03 0.93; H 2.24 -4.12 0.26; H 1.61 -4.50 1.89; H 0.53 -4.55 0.45; O 0.57 -2.02 0.02; C -3.64 2.36 0.27; H -3.87 2.11 1.31; H -4.56 2.33 -0.33; H -3.24 3.39 0.25; C -2.58 1.43 -0.26; O -1.60 1.25 0.52; C -2.74 0.87 -1.55; H -3.65 1.13 -2.08; C -1.84 0.04 -2.23; C -2.19 -0.45 -3.61; H -2.15 -1.55 -3.63; H -1.42 -0.09 -4.32; H -3.18 -0.11 -3.94; O -0.71 -0.40 -1.82; Si 2.49 0.24 -0.82; H 2.52 -0.51 -2.10; H 2.85 -0.65 0.31; H 3.62 1.22 -0.86; Si 1.01 2.20 -1.02; H 1.83 2.59 -2.21; H 1.37 3.12 0.10; H -0.38 2.48 -1.46"}]}], "rates": {"°C": [100, 200, 300, 400], "log10_rate_constant_cm3_per_molecule_and_s": {"ωB97M-V": [-29.2, -26.1, -24.0, -22.6], "PW6B95-D3(BJ)": [-29.1, -26.0, -23.9, -22.5], "PBE0-D3(BJ)": [-28.9, -25.9, -23.9, -22.4], "r²SCAN-D4": [-27.6, -24.8, -23.0, -21.7], "range": [1.6, 1.3, 1.0, 0.9]}, "ωB97M-V_log10_chance_per_collision": [-19.7, -16.6, -14.6, -13.2], "ωB97M-V_limited_at_300_°C_by": "a saddle", "ωB97M-V_tunnelling_factor_at_the_highest_saddle": [1.1, 1.0, 1.0, 1.0]}, "doubts": ["A single product has to lose its energy in collisions, so at a reactor's low pressure the rate can be far lower, or the product may fall apart in another way."], "run_times": ["search over shapes, conformers and spins, with the learned potential OrbMol-v2, 2 runs (29 to 37 atoms): 145 to 352 s each on 16 vCPUs (AMD EPYC).", "ωB97X-D3(BJ) relaxations and vibrations, and single points in four functionals, in PySCF (29 atoms): 3,255 s on 16 vCPUs (AMD EPYC).", "search over shapes, conformers and spins, with the learned potential OrbMol-v2 (8 atoms): 16 s on 4 vCPUs (Intel Xeon).", "ωB97X-D3(BJ) relaxations and vibrations, and single points in four functionals, in PySCF (8 atoms): 60 s on 4 vCPUs (AMD EPYC).", "ωB97X-D3(BJ) relaxations and vibrations, and single points in four functionals, in PySCF (37 atoms): 9,399 s on 32 vCPUs (AMD EPYC).", "search for a reaction's path, with the learned potential OrbMol-v2, 2 runs (37 atoms): 2,377 to 3,106 s each on 16 vCPUs (AMD EPYC).", "ωB97X-D3(BJ) saddle search and vibrations, and single points in four functionals, in PySCF (37 atoms): 18,876 s on 32 vCPUs (Intel Xeon)."]}